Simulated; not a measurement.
{"material": "F-43m GaSb(110) on I-42d CdSnAs₂(110)", "family": "junctions of semiconductors and insulators", "design": {"substrate": "CdSnAs2", "film": "GaSb", "fit": 1}, "method": "One abrupt interface between two stoichiometric slabs in vacuum, at 0 K, with the film strained to the substrate. Indices are on the axes of each space group's standard setting. Each crystal was relaxed beforehand in r²SCAN+rVV10 in VASP. The learned potential PET-MAD ranked its faces and endings, and with D3 chose the arrangement, and but for magnetic metals and some other magnets set the film's thinning and inner displacements and each slab's far face, which DFT holds as they are. r²SCAN+rVV10 in our DFT code (PAW, 480 eV, dipole correction) relaxed up to 6 Å on each side of the interface, and the same atoms of each slab alone, for up to three pairs of endings. The values are those of the pair with the highest work of separation less the cost of its two cuts, which is the potential's less what the bare slabs gain in DFT. Band edges are those of the unstrained bulk crystals in HSE06, plus any spin–orbit shift from r²SCAN in VASP, lined up by the atoms' potentials in each slab's middle, and followed to the interface along any field there.", "check_against_measurements": {"summary": "The valence offsets were compared with published measurements on 103 pairs, whatever face was measured, and the conduction offsets on 40, many of them derived from measured gaps. They were 0.91 and 0.93 eV off (root mean square). Half of the valence offsets were within 0.38 eV, but 19 missed by over 1 eV, and the worst by 3.9 eV. Sorted afterwards, those with a face that is said to be made neutral by a partly filled plane, or with a warning of a field, did no better than predicting no change, and those with a gap of over 6 eV were about 1.2 eV off. The work and the dipole are unchecked. About a fifth of the library was added after this comparison: most of its magnets, ordered alloys and semimetals, every crystal of over 24 atoms, and those with Pr, Nd or a noble gas.", "properties": {"valence offset": {"bar": "missed, with a mean error in a change of 0.92 eV, against a bar of 0.35 and 1.76 for predicting no change", "least_change_taken_as_resolved": "0.95 eV"}, "conduction offset": {"bar": "missed, with a mean error in a change of 0.70 eV, against a bar of 0.35 and 1.42 for predicting no change", "least_change_taken_as_resolved": "0.95 eV"}}}, "known_limit": "Our DFT code often warns that a k-mesh, which is shifted off Γ, lacks the crystal's symmetry. For 107 bulk crystals with that warning, the HSE06 gaps were within 0.1 eV of VASP's. Its effect on the slabs is untested.", "warnings": ["Nothing tests how far the two crystals would react in time, or whether this interface could be grown. Other faces, endings or oxygen contents can give very different values."], "caution": "Some of these results are doubtful; see the notes after them.", "substrate": {"formula": "CdSnAs2", "space_group": "I-42d", "lattice_lengths_A": [6.121, 6.121, 11.989], "face": "(110)", "cells_in_the_ending": 1, "outer_planes_before_relaxing": "CdSnAs₂, CdSnAs₂ at 2.2 Å", "on_the_relaxed_bare_face": "each element's outermost atom lies at a depth of 0.0 Å for As, 0.9 Å for Cd and 0.9 Å for Sn", "hse06_gap_eV": 0.19, "r2scan_rvv10_gap_without_spin_orbit_coupling_eV": 0.05, "spin_orbit_coupling_included": true, "bare_ionisation_energy_eV": 5.1, "bare_electron_affinity_eV": 4.91}, "film": {"formula": "GaSb", "space_group": "F-43m", "lattice_lengths_A": [6.11, 6.11, 6.11], "face": "(110)", "cells_in_the_ending": 1, "outer_planes_before_relaxing": "GaSb, GaSb at 2.2 Å", "on_the_relaxed_bare_face": "each element's outermost atom lies at a depth of 0.0 Å for Sb and 0.8 Å for Ga", "note": "The lattice lengths are the unstrained crystal's, and the bare levels the strained film's.", "hse06_gap_eV": 0.61, "r2scan_rvv10_gap_without_spin_orbit_coupling_eV": 0.49, "spin_orbit_coupling_included": true, "bare_ionisation_energy_eV": 4.55, "bare_electron_affinity_eV": 3.93}, "fit": "2 cells of GaSb(110) on 1 of CdSnAs₂(110), with [1-1-2] along [1-11], in 51.9 Å² and 88 atoms; the film is strained by +0.2% and −1.9% in the plane and +0.8% along its normal", "values": {"valence_offset_eV": 0.48, "conduction_offset_eV": 0.9, "work_of_separation_J_per_m2": 1.37, "shortest_distance_across_A": 2.42, "interface_dipole_eV": -0.07, "alignment": "a broken gap (type III), with the lower conduction edge in CdSnAs₂ and the higher valence edge in GaSb"}, "standard_errors": {"valence_offset_eV": 0.2, "conduction_offset_eV": 0.2, "interface_dipole_eV": 0.2}, "definitions": {"valence_offset_eV": "The film's valence edge less the substrate's.", "conduction_offset_eV": "The film's conduction edge less the substrate's.", "work_of_separation_J_per_m2": "The energy to part the interface into two relaxed slabs, with the film still strained.", "shortest_distance_across_A": "The shortest distance between an atom of the substrate and one of the film.", "interface_dipole_eV": "How far joining raises the film's levels against the substrate's, from where a common vacuum level puts them.", "standard_errors": "Rough allowances for tied endings, a field in a slab, charge in r²SCAN's bands or a semimetal's gap on the k-mesh. They aren't statistical, and leave out the method's own error."}, "search": ["the learned potential PET-MAD, with D3's dispersion, relaxed 32 placings, and has a work of separation of 1.38 J/m² for this one", "CdSnAs₂ ends, before relaxing and in one cell of its face, in CdSnAs₂, CdSnAs₂ at 2.2 Å", "GaSb ends, before relaxing and in one cell of its face, in GaSb, GaSb at 2.2 Å"], "other_endings": [], "bonding": "shortest distance across 2.42 Å (Ga–As, the film's atom first); contacts within 1.17 times their covalent radii and 0.7 Å of both atoms' shortest: Ga–As 3.9 per nm² at 2.42–2.48 Å, Sb–Cd 1.9 per nm² at 2.76 Å, Sb–Sn 1.9 per nm² at 2.83 Å", "structure": {"cell_A": [[7.394, 0.0, 0.0], [-2.326, 7.018, 0.0], [0.0, 0.0, 60.48]], "symbols": "As Cd Sn As As Cd Sn As As Cd Sn As As Cd Sn As As Cd Sn As As Cd Sn As As Cd Sn As As Cd Sn As As Cd Sn As As Cd Sn As As Cd Sn As Ga Sb Ga Sb Ga Sb Ga Sb Ga Sb Ga Sb Ga Sb Ga Sb Ga Sb Ga Sb Ga Sb Ga Sb Ga Sb Ga Sb Ga Sb Ga Sb Ga Sb Ga Sb Ga Sb Ga Sb Ga Sb Ga Sb", "substrate_atoms": 44, "positions_from_the_learned_potential_A": [[2.46, 6.3, 7.14], [2.22, 3.85, 8.0], [6.97, 0.18, 8.0], [-0.15, 2.71, 7.41], [-1.07, 6.18, 9.69], [1.46, 6.98, 9.53], [6.2, 3.55, 9.66], [3.75, 2.62, 9.73], [0.03, 2.66, 11.83], [7.38, 0.01, 11.88], [2.51, 3.5, 11.86], [2.56, 6.13, 11.83], [3.74, 2.62, 13.99], [-1.16, 3.51, 14.01], [1.37, 7.02, 14.01], [-1.1, 6.16, 14.03], [2.6, 6.16, 16.16], [2.53, 3.51, 16.18], [-2.33, 7.02, 16.18], [0.04, 2.62, 16.2], [-1.12, 6.13, 18.32], [1.37, 7.02, 18.34], [-1.16, 3.51, 18.34], [3.76, 2.65, 18.36], [0.06, 2.65, 20.48], [-2.33, 7.02, 20.5], [2.53, 3.51, 20.5], [2.57, 6.13, 20.52], [3.74, 2.62, 22.65], [-1.16, 3.51, 22.67], [1.37, 7.02, 22.67], [-1.1, 6.16, 22.69], [2.59, 6.15, 24.82], [2.52, 3.52, 24.8], [7.38, 0.01, 24.81], [0.04, 2.63, 24.87], [-1.1, 6.14, 26.94], [3.72, 0.0, 27.0], [6.2, 3.53, 27.0], [3.73, 2.64, 26.99], [0.08, 2.61, 29.15], [5.04, 6.96, 29.08], [2.56, 3.57, 29.13], [2.56, 6.16, 29.18], [6.02, 3.65, 52.56], [-1.13, 6.15, 53.34], [-2.13, 6.88, 50.97], [2.76, 6.01, 50.84], [1.53, 6.9, 48.68], [-0.96, 6.03, 48.72], [-2.15, 6.89, 46.52], [0.22, 2.51, 46.52], [1.54, 6.89, 44.34], [-0.94, 6.02, 44.34], [-2.15, 6.89, 42.17], [0.22, 2.51, 42.17], [1.54, 6.89, 39.99], [-0.94, 6.02, 39.99], [-2.15, 6.89, 37.81], [0.22, 2.51, 37.81], [1.55, 6.89, 35.63], [-0.94, 6.01, 35.66], [-2.13, 6.88, 33.49], [0.21, 2.5, 33.42], [1.51, 6.82, 31.26], [-0.98, 6.06, 31.31], [3.49, 0.14, 52.56], [3.73, 2.64, 53.34], [2.73, 3.37, 50.97], [0.23, 2.5, 50.84], [-1.0, 3.39, 48.68], [3.9, 2.53, 48.72], [2.71, 3.38, 46.52], [2.75, 6.02, 46.52], [-0.99, 3.38, 44.34], [3.92, 2.51, 44.34], [2.71, 3.38, 42.17], [2.75, 6.02, 42.17], [-0.99, 3.38, 39.99], [3.92, 2.51, 39.99], [2.71, 3.38, 37.81], [2.75, 6.02, 37.81], [-0.98, 3.38, 35.61], [3.92, 2.51, 35.64], [2.7, 3.39, 33.48], [2.77, 6.02, 33.46], [-0.97, 3.46, 31.23], [3.95, 2.47, 31.33]], "relaxed_positions_A": [[2.46, 6.3, 7.14], [2.22, 3.85, 8.0], [6.97, 0.18, 8.0], [-0.15, 2.71, 7.41], [-1.07, 6.18, 9.69], [1.46, 6.98, 9.53], [6.2, 3.55, 9.66], [3.75, 2.62, 9.73], [0.03, 2.66, 11.83], [7.38, 0.01, 11.88], [2.51, 3.5, 11.86], [2.56, 6.13, 11.83], [3.74, 2.62, 13.99], [-1.16, 3.51, 14.01], [1.37, 7.02, 14.01], [-1.1, 6.16, 14.03], [2.6, 6.16, 16.16], [2.53, 3.51, 16.18], [-2.33, 7.02, 16.18], [0.04, 2.62, 16.2], [-1.12, 6.13, 18.32], [1.37, 7.02, 18.34], [-1.16, 3.51, 18.34], [3.76, 2.65, 18.36], [0.06, 2.65, 20.48], [-2.33, 7.02, 20.5], [2.53, 3.51, 20.5], [2.57, 6.13, 20.52], [3.74, 2.62, 22.65], [-1.16, 3.51, 22.67], [1.37, 7.02, 22.67], [-1.1, 6.16, 22.69], [2.59, 6.16, 24.8], [2.53, 3.52, 24.81], [7.38, 0.0, 24.81], [0.03, 2.63, 24.88], [-1.11, 6.14, 26.92], [3.72, -0.01, 27.0], [6.2, 3.53, 27.01], [3.74, 2.65, 26.99], [0.08, 2.61, 29.15], [5.04, 6.95, 29.09], [2.56, 3.57, 29.13], [2.55, 6.16, 29.18], [6.02, 3.65, 52.55], [-1.13, 6.15, 53.33], [-2.13, 6.88, 50.97], [2.76, 6.01, 50.84], [1.53, 6.9, 48.68], [-0.96, 6.03, 48.72], [-2.15, 6.89, 46.52], [0.22, 2.51, 46.52], [1.55, 6.89, 44.34], [-0.94, 6.02, 44.34], [-2.15, 6.89, 42.16], [0.22, 2.51, 42.16], [1.55, 6.89, 39.98], [-0.94, 6.02, 39.98], [-2.15, 6.89, 37.8], [0.22, 2.51, 37.8], [1.55, 6.88, 35.63], [-0.94, 6.01, 35.66], [-2.13, 6.87, 33.5], [0.22, 2.5, 33.42], [1.52, 6.81, 31.27], [-0.98, 6.06, 31.32], [3.49, 0.14, 52.55], [3.73, 2.64, 53.33], [2.73, 3.37, 50.97], [0.23, 2.5, 50.84], [-1.0, 3.39, 48.68], [3.9, 2.52, 48.72], [2.71, 3.38, 46.52], [2.75, 6.02, 46.52], [-0.99, 3.38, 44.34], [3.92, 2.51, 44.34], [2.71, 3.38, 42.16], [2.75, 6.02, 42.16], [-0.99, 3.38, 39.98], [3.92, 2.51, 39.98], [2.71, 3.38, 37.8], [2.75, 6.02, 37.8], [-0.98, 3.38, 35.61], [3.92, 2.5, 35.64], [2.7, 3.39, 33.48], [2.77, 6.03, 33.46], [-0.96, 3.45, 31.24], [3.95, 2.47, 31.33]], "largest_force_eV_per_A": 0.014}, "notes_on_the_results": {"warnings": ["r²SCAN inverts CdSnAs₂'s bands, at least with spin–orbit coupling, so its shifts are those of its p and s levels at Γ, which were told apart once beforehand. Its edges are less sure for that.", "In r²SCAN's narrower gaps the two crystals' bands overlap, so charge that passes between them may make the offsets too small."]}, "run_times": ["structure search with the learned potential PET-MAD and D3 (88 atoms): 174 s on 16 vCPUs (AMD EPYC).", "r²SCAN+rVV10 potentials and edges of a bulk crystal in our DFT code, 2 runs (2 to 8 atoms): 4 to 7 s each on 16 vCPUs (AMD EPYC).", "HSE06 band edges of a bulk crystal in our DFT code, 2 runs (2 to 8 atoms): 8 to 13 s each on 16 vCPUs (AMD EPYC).", "r²SCAN+rVV10 relaxation of a slab in our DFT code, 3 runs (44 to 88 atoms): 31 to 141 s each on 16 vCPUs (AMD EPYC).", "r²SCAN+rVV10 single point of a slab in our DFT code, 3 runs (44 to 88 atoms): 50 to 183 s each on 16 vCPUs (AMD EPYC)."]}